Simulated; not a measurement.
{"material": "P-3m1 Sb₂Te(0001) on C2/c Bi₂Se₃O₁₀(110)", "family": "metals on semiconductors and insulators", "design": {"substrate": "Bi2Se3O10", "film": "Sb2Te", "fit": 1}, "method": "One abrupt interface between two stoichiometric slabs in vacuum, at 0 K, with the film strained to the substrate. Indices are on the axes of each space group's standard setting. Each crystal was relaxed beforehand in r²SCAN+rVV10 in VASP. The learned potential PET-MAD ranked its faces and endings, and with D3 chose the arrangement, and but for magnetic metals and some other magnets set the film's thinning and inner displacements and each slab's far face, which DFT holds as they are. r²SCAN+rVV10 in our DFT code (PAW, 480 eV, dipole correction) relaxed up to 6 Å on each side of the interface, and the same atoms of each slab alone, for up to three pairs of endings. The values are those of the pair with the highest work of separation less the cost of its two cuts, which is the potential's less what the bare slabs gain in DFT. Band edges are those of the unstrained bulk crystals in HSE06, plus any spin–orbit shift, lined up by the atoms' potentials in each slab's middle, and followed to the interface along any field there. The spin–orbit shifts of Bi₂Se₃O₁₀ are HSE06's own, on that build. They're how far the whole zone's edges move, against the mean potential, when the coupling is turned on.", "check_against_measurements": {"summary": "The barriers were compared with published measurements on 249 pairs, whatever face was measured and with a pair's two barriers related by its measured gap, and were 0.45 eV off for electrons and 0.53 for holes (root mean square), with the largest misses on wide gaps. Their differences between two substrates under one metal beat predicting none, though for electrons only narrowly without the gaps of over 5 eV, but those between two metals on one substrate didn't: they were 0.44 eV off against 0.38, though 70% of those measured at 0.2 eV or more had the right sign. The works were compared with those of 62 pairs, mostly from liquid drops on ceramics or glass and then raised by 28% (the median by which the solid metals' calculated surface energies exceed their liquids' measured surface tensions), and were 0.76 J/m² too high on average, most of all on nitrides, SiC and diamond, and their differences were worse than predicting none (1.04 against 0.54 J/m²). The dipole is unchecked. Where two metals' barriers were calculated to differ by 0.65 eV or more, the measured difference was typically a third of that, so a ranking of metals is the calculation's, and may not hold in real contacts. The 25 electron barriers that were calculated at 0.6 eV or less, with 1.5 eV or more for holes, were 0.5 eV too low on average. About a fifth of the library was added after this comparison: most of its magnets, ordered alloys and semimetals, every crystal of over 24 atoms, and those with Pr, Nd or a noble gas. Eleven electron barriers with those metals, seven of them Cr's, were then 0.77 eV off, or 0.43 without Cr on BN, which was 2.2 eV too low. Three more were stopped unfinished.", "properties": {"electron barrier": {"bar": "missed, with an error in a change of substrate of 0.63 eV, against a bar of 0.40 and 1.31 for predicting no change", "least_change_taken_as_resolved": "0.65 eV"}, "hole barrier": {"bar": "missed, with an error in a change of substrate of 0.80 eV, against a bar of 0.40 and 1.71 for predicting no change", "least_change_taken_as_resolved": "0.8 eV"}}, "failed": {"a barrier's change between two metals on one substrate": "an error of 0.44 eV, against a bar of 0.40 and 0.38 for predicting no change", "work of separation": "an error in a change of 1.04 J/m², against a bar of 0.45 and 0.54 for predicting no change"}}, "known_limit": "Against measurements of liquid metals on crystals with a gap, this method's works of separation did worse than predicting no change. They are those of ideal, clean faces, and can be many times the measured ones, above all on diamond, SiC and nitrides. Our DFT code often warns that a k-mesh, which is shifted off Γ, lacks the crystal's symmetry. For 107 bulk crystals with that warning, the HSE06 gaps were within 0.1 eV of VASP's. Its effect on the slabs is untested.", "warnings": ["Only those faces of Bi₂Se₃O₁₀ that have small cells were tried, so it may have one of lower energy.", "Nothing tests how far the two crystals would react in time, or whether this interface could be grown. Other faces, endings or oxygen contents can give very different values."], "caution": "Some of these results are doubtful; see the notes after them.", "substrate": {"formula": "Bi2Se3O10", "space_group": "C2/c", "lattice_lengths_A": [15.754, 7.417, 8.029], "face": "(110)", "cells_in_the_ending": 1, "outer_planes_before_relaxing": "O, O at 0.3 Å, Se at 0.6 Å, O at 1.0 Å (the cut goes through a plane of O₂, and leaves it partly filled, with O)", "on_the_relaxed_bare_face": "each element's outermost atom lies at a depth of 0.0 Å for O, 0.4 Å for Se and 1.9 Å for Bi", "hse06_gap_eV": 4.45, "r2scan_rvv10_gap_without_spin_orbit_coupling_eV": 3.95, "spin_orbit_coupling_included": true, "bare_ionisation_energy_eV": 7.98, "bare_electron_affinity_eV": 3.53}, "film": {"formula": "Sb2Te", "space_group": "P-3m1", "lattice_lengths_A": [4.316, 4.316, 17.768], "face": "(0001)", "cells_in_the_ending": 1, "outer_planes_before_relaxing": "Sb, Sb at 1.5 Å", "on_the_relaxed_bare_face": "each element's outermost atom lies at a depth of 0.0 Å for Sb and 7.9 Å for Te", "note": "The lattice lengths are the unstrained crystal's, and the bare levels the strained film's.", "bare_work_function_eV": 4.39}, "fit": "12 cells of Sb₂Te(0001) on 3 of Bi₂Se₃O₁₀(110), with [11-20] along [1-10], in 196.5 Å² and 378 atoms; the film is strained by +1.4% and +0.1% in the plane and −1.0% along its normal", "values": {"electron_barrier_eV": 1.28, "hole_barrier_eV": 3.17, "work_of_separation_J_per_m2": 0.19, "shortest_distance_across_A": 2.86, "interface_dipole_eV": -0.42}, "standard_errors": {"electron_barrier_eV": 0.14, "hole_barrier_eV": 0.14, "interface_dipole_eV": 0.14}, "definitions": {"electron_barrier_eV": "The substrate's conduction edge less the Fermi level.", "hole_barrier_eV": "The Fermi level less the substrate's valence edge.", "work_of_separation_J_per_m2": "The energy to part the interface into two relaxed slabs, with the film still strained.", "shortest_distance_across_A": "The shortest distance between an atom of the substrate and one of the film.", "interface_dipole_eV": "How far joining raises the film's levels against the substrate's, from where a common vacuum level puts them.", "standard_errors": "Rough allowances for tied endings, a field in a slab, charge in r²SCAN's bands or a semimetal's gap on the k-mesh. They aren't statistical, and leave out the method's own error."}, "search": ["the learned potential PET-MAD, with D3's dispersion, relaxed 32 placings of 2 pairs of endings, and has a work of separation of 0.30 J/m² for this one", "Bi₂Se₃O₁₀ ends, before relaxing and in one cell of its face, in O, O at 0.3 Å, Se at 0.6 Å, O at 1.0 Å (the cut goes through a plane of O₂, and leaves it partly filled, with O)", "Sb₂Te ends, before relaxing and in one cell of its face, in Sb, Sb at 1.5 Å"], "other_endings": ["in the same DFT with Sb₂Te ending in Te, Sb at 1.7 Å, which ranks 0.02 J/m² behind: electron barrier 1.02 eV, hole barrier 3.43 eV, dipole −0.04 eV and work of separation 0.17 J/m², with a bare work function of 4.51 eV for Sb₂Te and Te–Se nearest across (its joined cell's furthest atom, of O, moved 0.93 Å)"], "bonding": "shortest distance across 2.86 Å (Sb–Se, the film's atom first); contacts within 1.17 times their covalent radii and 0.7 Å of both atoms' shortest: Sb–Se 0.5 per nm² at 2.86 Å", "structure": {"cell_A": [[-3.039, 8.159, 0.0], [-21.047, -8.159, 0.0], [0.0, 0.0, 50.4]], "symbols": "O O Se O Bi Se O O O O Se O O O Bi Bi O O O Se O O O O Se Bi O Se O O O O Se O Bi Se O O O O Se O O O Bi Bi O O O Se O O O O Se Bi O Se O O O O Se O Bi Se O O O O Se O O O Bi Bi O O O Se O O O O Se Bi O Se O O O O Se O Bi Se O O O O Se O O O Bi Bi O O O Se O O O O Se Bi O Se O O O O Se O Bi Se O O O O Se O O O Bi Bi O O O Se O O O O Se Bi O Se O O O O Se O Bi Se O O O O Se O O O Bi Bi O O O Se O O O O Se Bi O Se O O O O Se O Bi Se O O O O Se O O O Bi Bi O O O Se O O O O Se Bi O Se O O O O Se O Bi Se O O O O Se O O O Bi Bi O O O Se O O O O Se Bi O Se O O O O Se O Bi Se O O O O Se O O O Bi Bi O O O Se O O O O Se Bi O Se O O Te Sb Te Sb Te Sb Sb Sb Sb Te Sb Te Sb Te Sb Sb Sb Sb Te Sb Te Sb Te Sb Sb Sb Sb Te Sb Te Sb Te Sb Sb Sb Sb Te Sb Te Sb Te Sb Sb Sb Sb Te Sb Te Sb Te Sb Sb Sb Sb Te Sb Te Sb Te Sb Sb Sb Sb Te Sb Te Sb Te Sb Sb Sb Sb Te Sb Te Sb Te Sb Sb Sb Sb Te Sb Te Sb Te Sb Sb Sb Sb Te Sb Te Sb Te Sb Sb Sb Sb Te Sb Te Sb Te Sb Sb Sb Sb", "substrate_atoms": 270, "positions_from_the_learned_potential_A": [[-9.91, 3.97, 6.69], [-12.4, -3.33, 7.31], [-13.96, -2.82, 7.11], [-9.74, -3.44, 7.97], [-11.04, 3.43, 8.57], [-10.06, -1.76, 8.12], [-11.52, 0.77, 8.46], [-8.55, -1.16, 8.55], [-14.14, -0.12, 8.46], [-14.42, -2.96, 8.85], [-12.98, 0.8, 9.19], [-8.94, 2.33, 9.25], [-13.39, 2.4, 9.19], [-10.96, -1.88, 9.61], [-11.9, -3.91, 9.76], [-15.19, -1.37, 10.28], [-11.32, 4.76, 10.57], [-8.9, 0.13, 10.93], [-13.03, 0.24, 10.75], [-9.06, 1.76, 10.8], [-13.07, -2.7, 11.35], [-15.89, 2.53, 11.62], [-10.61, -3.99, 11.67], [-10.58, 2.01, 11.38], [-12.05, 4.43, 12.11], [-11.22, -0.47, 12.19], [-9.11, -2.05, 12.63], [-13.05, -3.21, 13.03], [-14.83, -0.14, 13.03], [-14.71, -2.99, 13.34], [-12.42, 1.03, 13.35], [-12.29, -1.81, 13.66], [-14.07, 1.26, 13.67], [-9.98, 0.1, 14.06], [-7.92, -1.5, 14.48], [-10.06, 1.76, 14.65], [-11.71, 4.23, 14.99], [-16.43, 1.88, 15.02], [-11.4, -4.39, 15.23], [-14.0, 0.76, 15.36], [-10.04, -3.75, 15.9], [-14.14, -2.19, 15.95], [-10.12, -2.11, 16.1], [-10.82, 1.45, 16.16], [-11.94, -0.52, 16.4], [-15.19, 1.93, 16.89], [-8.28, -0.03, 17.14], [-13.96, -4.63, 17.2], [-12.99, 3.6, 17.35], [-14.05, -2.99, 17.39], [-13.13, 0.66, 17.94], [-12.68, -2.36, 18.07], [-10.7, -0.47, 18.28], [-7.39, -2.82, 18.3], [-9.04, -0.34, 18.65], [-11.18, 2.91, 18.82], [-9.11, 1.32, 19.23], [-13.05, 0.16, 19.63], [-14.83, 3.23, 19.64], [-14.71, 0.38, 19.95], [-12.42, 4.4, 19.96], [-12.29, 1.56, 20.26], [-11.03, -3.53, 20.27], [-9.98, 3.47, 20.67], [-15.94, 1.85, 21.07], [-10.08, 5.13, 21.21], [-8.63, -0.53, 21.73], [-13.41, -2.88, 21.65], [-11.33, -1.0, 22.01], [-10.97, -4.06, 21.95], [-9.96, -0.39, 22.69], [-14.15, 1.18, 22.68], [-10.08, 1.24, 22.94], [-10.91, 4.81, 22.7], [-12.08, 2.58, 22.9], [-12.12, -2.92, 23.49], [-13.17, -4.9, 23.67], [-14.02, -1.27, 23.87], [-9.78, -1.21, 24.12], [-14.02, 0.36, 24.14], [-13.26, 3.8, 24.38], [-12.5, 0.89, 24.58], [-10.69, 3.28, 24.79], [-15.19, 0.68, 25.21], [-13.96, -5.12, 25.17], [-7.9, -2.51, 24.84], [-13.97, -3.48, 25.68], [-13.1, 3.47, 26.13], [-14.68, 3.59, 26.63], [-9.42, -3.12, 26.48], [-1.88, 3.97, 6.69], [-7.41, 4.83, 7.31], [-8.97, 5.34, 7.11], [-4.75, 4.72, 7.97], [-3.01, 3.43, 8.57], [-5.07, 6.4, 8.12], [-3.49, 0.77, 8.46], [-3.56, 6.99, 8.55], [-6.11, -0.12, 8.46], [-9.43, 5.19, 8.85], [-4.95, 0.8, 9.19], [-0.91, 2.33, 9.25], [-5.36, 2.4, 9.19], [-5.97, 6.28, 9.61], [-6.91, 4.25, 9.76], [-7.16, -1.37, 10.28], [-3.29, 4.76, 10.57], [-0.87, 0.13, 10.93], [-5.0, 0.24, 10.75], [-1.03, 1.76, 10.8], [-8.08, 5.46, 11.35], [-7.87, 2.53, 11.62], [-5.62, 4.17, 11.67], [-2.55, 2.01, 11.38], [-4.02, 4.43, 12.11], [-3.19, -0.47, 12.19], [-4.12, 6.11, 12.63], [-8.06, 4.95, 13.03], [-6.81, -0.14, 13.03], [-9.72, 5.17, 13.34], [-4.39, 1.03, 13.35], [-7.3, 6.35, 13.66], [-6.05, 1.26, 13.67], [-1.96, 0.1, 14.06], [-2.93, 6.66, 14.48], [-2.03, 1.76, 14.65], [-3.68, 4.23, 14.99], [-8.4, 1.88, 15.02], [-6.42, 3.77, 15.23], [-5.97, 0.76, 15.36], [-5.05, 4.41, 15.9], [-6.11, -2.19, 15.95], [-5.13, 6.05, 16.1], [-2.79, 1.45, 16.16], [-3.91, -0.52, 16.4], [-7.16, 1.93, 16.89], [-0.25, -0.03, 17.14], [-8.97, 3.53, 17.2], [-4.96, 3.6, 17.35], [-9.06, 5.17, 17.39], [-5.1, 0.66, 17.94], [-7.69, 5.8, 18.07], [-2.67, -0.47, 18.28], [-2.4, 5.34, 18.3], [-1.01, -0.34, 18.65], [-3.15, 2.91, 18.82], [-1.08, 1.32, 19.23], [-5.02, 0.16, 19.63], [-6.81, 3.23, 19.64], [-6.68, 0.38, 19.95], [-4.39, 4.4, 19.96], [-4.26, 1.56, 20.26], [-6.05, 4.63, 20.27], [-1.96, 3.47, 20.67], [-7.92, 1.86, 21.06], [-2.01, 5.13, 21.21], [-3.68, 7.61, 21.74], [-8.45, 5.29, 21.64], [-3.37, -0.98, 21.95], [-5.98, 4.12, 21.97], [-2.01, -0.37, 22.65], [-6.14, 1.27, 22.7], [-2.11, 1.28, 22.83], [-2.86, 4.83, 22.71], [-3.99, 2.65, 22.92], [-7.18, 5.28, 23.46], [-8.21, 3.25, 23.65], [-5.98, -1.22, 23.77], [-4.92, 7.02, 24.11], [-5.97, 0.41, 24.13], [-5.25, 3.82, 24.56], [-4.44, 0.9, 24.57], [-2.68, 3.26, 24.77], [-7.13, 0.65, 25.23], [-8.98, 3.12, 25.16], [-2.89, 5.76, 24.8], [-8.84, 4.77, 25.6], [-4.85, 3.42, 26.21], [-6.44, 3.67, 26.93], [-4.11, 4.86, 26.7], [-14.9, -4.19, 6.69], [-20.43, -3.33, 7.31], [-21.99, -2.82, 7.11], [-17.77, -3.44, 7.97], [-16.03, -4.72, 8.57], [-18.09, -1.76, 8.12], [-19.55, 0.77, 8.46], [-16.58, -1.16, 8.55], [-22.17, -0.12, 8.46], [-22.45, -2.96, 8.85], [-21.01, 0.8, 9.19], [-16.97, 2.33, 9.25], [-18.38, -5.76, 9.19], [-18.99, -1.88, 9.61], [-19.93, -3.91, 9.76], [-23.22, -1.37, 10.28], [-16.31, -3.4, 10.57], [-16.93, 0.13, 10.93], [-21.06, 0.24, 10.75], [-17.08, 1.76, 10.8], [-21.1, -2.7, 11.35], [-20.88, -5.63, 11.62], [-18.64, -3.99, 11.67], [-18.61, 2.01, 11.38], [-17.04, -3.73, 12.11], [-19.25, -0.47, 12.19], [-17.14, -2.05, 12.63], [-21.08, -3.21, 13.03], [-22.86, -0.14, 13.03], [-22.74, -2.99, 13.34], [-20.44, 1.03, 13.35], [-20.32, -1.81, 13.66], [-19.06, -6.9, 13.67], [-18.01, 0.1, 14.06], [-15.95, -1.5, 14.48], [-18.09, 1.76, 14.65], [-16.7, -3.93, 14.99], [-21.42, -6.27, 15.02], [-19.43, -4.39, 15.23], [-22.03, 0.76, 15.36], [-18.06, -3.75, 15.9], [-22.16, -2.19, 15.95], [-18.15, -2.11, 16.1], [-18.85, 1.45, 16.16], [-19.96, -0.52, 16.4], [-20.18, -6.23, 16.89], [-16.3, -0.03, 17.14], [-21.99, -4.63, 17.2], [-17.98, -4.55, 17.35], [-22.08, -2.99, 17.39], [-21.15, 0.66, 17.94], [-20.71, -2.36, 18.07], [-18.72, -0.47, 18.28], [-15.42, -2.82, 18.3], [-17.07, -0.34, 18.65], [-16.17, -5.24, 18.82], [-17.14, 1.32, 19.23], [-21.08, 0.16, 19.63], [-19.82, -4.93, 19.64], [-22.74, 0.38, 19.95], [-17.4, -3.75, 19.96], [-17.28, -6.6, 20.26], [-19.06, -3.53, 20.27], [-14.97, -4.69, 20.67], [-20.94, -6.28, 21.06], [-15.04, -3.02, 21.21], [-16.61, -0.57, 21.73], [-21.44, -2.9, 21.65], [-19.32, -1.03, 21.95], [-19.01, -4.06, 21.94], [-17.96, -0.41, 22.65], [-19.18, -6.86, 22.69], [-18.08, 1.24, 22.82], [-15.86, -3.36, 22.7], [-16.94, -5.52, 22.82], [-20.08, -2.9, 23.5], [-21.23, -4.84, 23.73], [-22.1, -1.21, 23.72], [-17.84, -1.17, 24.11], [-22.03, 0.42, 24.09], [-18.03, -4.14, 24.31], [-20.48, 0.85, 24.49], [-15.65, -5.03, 24.71], [-20.12, -7.48, 25.23], [-22.02, -4.93, 25.23], [-15.99, -2.69, 24.95], [-22.07, -3.25, 25.63], [-18.27, -4.75, 26.0], [-19.75, -4.05, 26.24], [-17.17, -3.62, 26.7], [-2.37, 0.82, 43.71], [-4.3, 2.41, 42.05], [-4.71, -0.06, 40.1], [-2.37, 0.86, 38.2], [-4.3, 2.45, 36.52], [-4.71, -0.05, 34.01], [-2.39, 0.84, 32.48], [-4.24, 2.43, 30.22], [-4.75, 0.03, 28.63], [-22.18, 0.14, 43.71], [-21.08, -6.43, 42.05], [-3.48, 7.41, 40.1], [-22.19, 0.18, 38.2], [-21.08, -6.39, 36.52], [-3.48, 7.42, 34.01], [-22.19, 0.17, 32.52], [-21.1, -6.39, 30.26], [-3.45, 7.51, 28.64], [-3.88, 4.9, 43.71], [-5.82, 6.49, 42.05], [-6.23, 4.02, 40.1], [-3.89, 4.94, 38.2], [-5.82, 6.53, 36.52], [-6.23, 4.02, 34.01], [-3.89, 4.94, 32.5], [-5.79, 6.76, 30.19], [-6.33, 4.07, 28.97], [-20.66, -3.94, 43.71], [-22.6, -2.35, 42.05], [-1.96, 3.34, 40.1], [-20.67, -3.9, 38.2], [-22.6, -2.31, 36.52], [-1.96, 3.34, 34.01], [-20.68, -3.89, 32.52], [-22.59, -2.27, 30.16], [-1.92, 3.37, 28.72], [-16.4, -4.62, 43.71], [-18.33, -3.03, 42.05], [-18.74, -5.5, 40.1], [-16.4, -4.58, 38.2], [-18.33, -2.99, 36.52], [-18.74, -5.49, 34.01], [-16.4, -4.58, 32.51], [-18.31, -2.93, 30.24], [-18.72, -5.49, 28.93], [-15.17, 2.86, 43.71], [-14.06, -3.71, 42.05], [-17.51, 1.98, 40.1], [-15.18, 2.9, 38.2], [-14.07, -3.67, 36.52], [-17.51, 1.99, 34.01], [-15.18, 2.9, 32.5], [-14.05, -3.63, 30.18], [-17.52, 2.01, 28.75], [-17.92, -0.54, 43.71], [-19.85, 1.05, 42.05], [-20.26, -1.42, 40.1], [-17.92, -0.5, 38.2], [-19.85, 1.09, 36.52], [-20.26, -1.41, 34.01], [-17.92, -0.5, 32.52], [-19.8, 1.05, 30.28], [-20.23, -1.39, 28.67], [-13.65, -1.22, 43.71], [-15.58, 0.37, 42.05], [-15.99, -2.1, 40.1], [-13.66, -1.18, 38.2], [-15.59, 0.41, 36.52], [-15.99, -2.09, 34.01], [-13.66, -1.17, 32.52], [-15.58, 0.44, 30.26], [-15.99, -2.01, 28.72], [-9.38, -1.9, 43.71], [-11.32, -0.31, 42.05], [-11.72, -2.78, 40.1], [-9.39, -1.86, 38.2], [-11.32, -0.27, 36.52], [-11.73, -2.77, 34.01], [-9.39, -1.86, 32.5], [-11.34, -0.29, 30.24], [-11.76, -2.73, 28.6], [-8.15, 5.58, 43.71], [-7.05, -0.99, 42.05], [-10.5, 4.7, 40.1], [-8.16, 5.62, 38.2], [-7.05, -0.95, 36.52], [-10.5, 4.7, 34.01], [-8.17, 5.62, 32.51], [-7.05, -0.94, 30.19], [-10.51, 4.71, 28.72], [-10.9, 2.18, 43.71], [-12.84, 3.77, 42.05], [-13.24, 1.3, 40.1], [-10.91, 2.22, 38.2], [-12.84, 3.81, 36.52], [-13.24, 1.31, 34.01], [-10.91, 2.21, 32.5], [-12.89, 3.84, 30.17], [-13.26, 1.28, 28.75], [-6.63, 1.5, 43.71], [-8.57, 3.09, 42.05], [-8.98, 0.62, 40.1], [-6.64, 1.54, 38.2], [-8.57, 3.13, 36.52], [-8.98, 0.63, 34.01], [-6.64, 1.53, 32.51], [-8.73, 3.06, 30.3], [-9.04, 0.63, 28.71]], "relaxed_positions_A": [[-9.91, 3.97, 6.69], [-12.4, -3.33, 7.31], [-13.96, -2.82, 7.11], [-9.74, -3.44, 7.97], [-11.04, 3.43, 8.57], [-10.06, -1.76, 8.12], [-11.52, 0.77, 8.46], [-8.55, -1.16, 8.55], [-14.14, -0.12, 8.46], [-14.42, -2.96, 8.85], [-12.98, 0.8, 9.19], [-8.94, 2.33, 9.25], [-13.39, 2.4, 9.19], [-10.96, -1.88, 9.61], [-11.9, -3.91, 9.76], [-15.19, -1.37, 10.28], [-11.32, 4.76, 10.57], [-8.9, 0.13, 10.93], [-13.03, 0.24, 10.75], [-9.06, 1.76, 10.8], [-13.07, -2.7, 11.35], [-15.89, 2.53, 11.62], [-10.61, -3.99, 11.67], [-10.58, 2.01, 11.38], [-12.05, 4.43, 12.11], [-11.22, -0.47, 12.19], [-9.11, -2.05, 12.63], [-13.05, -3.21, 13.03], [-14.83, -0.14, 13.03], [-14.71, -2.99, 13.34], [-12.42, 1.03, 13.35], [-12.29, -1.81, 13.66], [-14.07, 1.26, 13.67], [-9.98, 0.1, 14.06], [-7.92, -1.5, 14.48], [-10.06, 1.76, 14.65], [-11.71, 4.23, 14.99], [-16.43, 1.88, 15.02], [-11.4, -4.39, 15.23], [-14.0, 0.76, 15.36], [-10.04, -3.75, 15.9], [-14.14, -2.19, 15.95], [-10.12, -2.11, 16.1], [-10.82, 1.45, 16.16], [-11.94, -0.52, 16.4], [-15.19, 1.93, 16.89], [-8.28, -0.03, 17.14], [-13.96, -4.63, 17.2], [-12.99, 3.6, 17.35], [-14.05, -2.99, 17.39], [-13.13, 0.66, 17.94], [-12.68, -2.36, 18.07], [-10.7, -0.47, 18.28], [-7.39, -2.82, 18.3], [-9.04, -0.34, 18.65], [-11.18, 2.91, 18.82], [-9.11, 1.32, 19.23], [-13.05, 0.16, 19.63], [-14.83, 3.23, 19.64], [-14.71, 0.38, 19.95], [-12.42, 4.4, 19.96], [-12.29, 1.56, 20.26], [-11.03, -3.53, 20.27], [-9.98, 3.47, 20.67], [-15.94, 1.85, 21.13], [-10.11, 5.15, 21.19], [-8.65, -0.54, 21.7], [-13.42, -2.83, 21.62], [-11.37, -0.99, 21.87], [-11.0, -4.04, 21.94], [-10.03, -0.39, 22.6], [-14.15, 1.18, 22.63], [-10.12, 1.24, 22.86], [-10.96, 4.87, 22.69], [-12.09, 2.62, 22.9], [-12.18, -2.91, 23.5], [-13.2, -4.9, 23.61], [-14.07, -1.24, 23.89], [-9.93, -1.25, 24.01], [-14.04, 0.39, 24.11], [-13.36, 3.77, 24.35], [-12.5, 0.9, 24.52], [-10.78, 3.23, 24.72], [-15.18, 0.79, 25.17], [-13.95, -5.08, 25.15], [-7.94, -2.36, 24.8], [-13.94, -3.43, 25.57], [-13.14, 3.51, 26.1], [-14.68, 3.71, 26.61], [-9.39, -3.08, 26.35], [-1.88, 3.97, 6.69], [-7.41, 4.83, 7.31], [-8.97, 5.34, 7.11], [-4.75, 4.72, 7.97], [-3.01, 3.43, 8.57], [-5.07, 6.4, 8.12], [-3.49, 0.77, 8.46], [-3.56, 6.99, 8.55], [-6.11, -0.12, 8.46], [-9.43, 5.19, 8.85], [-4.95, 0.8, 9.19], [-0.91, 2.33, 9.25], [-5.36, 2.4, 9.19], [-5.97, 6.28, 9.61], [-6.91, 4.25, 9.76], [-7.16, -1.37, 10.28], [-3.29, 4.76, 10.57], [-0.87, 0.13, 10.93], [-5.0, 0.24, 10.75], [-1.03, 1.76, 10.8], [-8.08, 5.46, 11.35], [-7.87, 2.53, 11.62], [-5.62, 4.17, 11.67], [-2.55, 2.01, 11.38], [-4.02, 4.43, 12.11], [-3.19, -0.47, 12.19], [-4.12, 6.11, 12.63], [-8.06, 4.95, 13.03], [-6.81, -0.14, 13.03], [-9.72, 5.17, 13.34], [-4.39, 1.03, 13.35], [-7.3, 6.35, 13.66], [-6.05, 1.26, 13.67], [-1.96, 0.1, 14.06], [-2.93, 6.66, 14.48], [-2.03, 1.76, 14.65], [-3.68, 4.23, 14.99], [-8.4, 1.88, 15.02], [-6.42, 3.77, 15.23], [-5.97, 0.76, 15.36], [-5.05, 4.41, 15.9], [-6.11, -2.19, 15.95], [-5.13, 6.05, 16.1], [-2.79, 1.45, 16.16], [-3.91, -0.52, 16.4], [-7.16, 1.93, 16.89], [-0.25, -0.03, 17.14], [-8.97, 3.53, 17.2], [-4.96, 3.6, 17.35], [-9.06, 5.17, 17.39], [-5.1, 0.66, 17.94], [-7.69, 5.8, 18.07], [-2.67, -0.47, 18.28], [-2.4, 5.34, 18.3], [-1.01, -0.34, 18.65], [-3.15, 2.91, 18.82], [-1.08, 1.32, 19.23], [-5.02, 0.16, 19.63], [-6.81, 3.23, 19.64], [-6.68, 0.38, 19.95], [-4.39, 4.4, 19.96], [-4.26, 1.56, 20.26], [-6.05, 4.63, 20.27], [-1.96, 3.47, 20.67], [-7.89, 1.87, 21.1], [-1.92, 5.13, 21.24], [-3.5, 7.51, 21.81], [-8.52, 5.41, 21.67], [-3.21, -1.14, 21.72], [-6.03, 4.09, 21.95], [-1.95, -0.42, 22.48], [-6.12, 1.13, 22.54], [-2.1, 1.23, 22.34], [-2.67, 4.78, 22.77], [-3.8, 2.72, 23.0], [-7.18, 5.26, 23.53], [-8.3, 3.29, 23.58], [-5.78, -1.09, 24.03], [-5.05, 7.2, 24.04], [-6.11, 0.53, 24.09], [-4.44, 4.3, 24.46], [-4.84, 1.37, 24.75], [-2.43, 2.4, 24.72], [-7.52, 0.63, 24.9], [-9.09, 3.16, 25.1], [-3.01, 6.02, 24.83], [-9.02, 4.82, 25.49], [-5.04, 3.92, 26.14], [-6.62, 4.18, 25.71], [-4.34, 5.41, 26.65], [-14.9, -4.19, 6.69], [-20.43, -3.33, 7.31], [-21.99, -2.82, 7.11], [-17.77, -3.44, 7.97], [-16.03, -4.72, 8.57], [-18.09, -1.76, 8.12], [-19.55, 0.77, 8.46], [-16.58, -1.16, 8.55], [-22.17, -0.12, 8.46], [-22.45, -2.96, 8.85], [-21.01, 0.8, 9.19], [-16.97, 2.33, 9.25], [-18.38, -5.76, 9.19], [-18.99, -1.88, 9.61], [-19.93, -3.91, 9.76], [-23.22, -1.37, 10.28], [-16.31, -3.4, 10.57], [-16.93, 0.13, 10.93], [-21.06, 0.24, 10.75], [-17.08, 1.76, 10.8], [-21.1, -2.7, 11.35], [-20.88, -5.63, 11.62], [-18.64, -3.99, 11.67], [-18.61, 2.01, 11.38], [-17.04, -3.73, 12.11], [-19.25, -0.47, 12.19], [-17.14, -2.05, 12.63], [-21.08, -3.21, 13.03], [-22.86, -0.14, 13.03], [-22.74, -2.99, 13.34], [-20.44, 1.03, 13.35], [-20.32, -1.81, 13.66], [-19.06, -6.9, 13.67], [-18.01, 0.1, 14.06], [-15.95, -1.5, 14.48], [-18.09, 1.76, 14.65], [-16.7, -3.93, 14.99], [-21.42, -6.27, 15.02], [-19.43, -4.39, 15.23], [-22.03, 0.76, 15.36], [-18.06, -3.75, 15.9], [-22.16, -2.19, 15.95], [-18.15, -2.11, 16.1], [-18.85, 1.45, 16.16], [-19.96, -0.52, 16.4], [-20.18, -6.23, 16.89], [-16.3, -0.03, 17.14], [-21.99, -4.63, 17.2], [-17.98, -4.55, 17.35], [-22.08, -2.99, 17.39], [-21.15, 0.66, 17.94], [-20.71, -2.36, 18.07], [-18.72, -0.47, 18.28], [-15.42, -2.82, 18.3], [-17.07, -0.34, 18.65], [-16.17, -5.24, 18.82], [-17.14, 1.32, 19.23], [-21.08, 0.16, 19.63], [-19.82, -4.93, 19.64], [-22.74, 0.38, 19.95], [-17.4, -3.75, 19.96], [-17.28, -6.6, 20.26], [-19.06, -3.53, 20.27], [-14.97, -4.69, 20.67], [-20.91, -6.27, 21.1], [-15.05, -3.01, 21.21], [-16.57, -0.52, 21.73], [-21.35, -2.93, 21.62], [-19.24, -1.08, 21.92], [-19.0, -4.1, 21.92], [-17.94, -0.39, 22.64], [-19.11, -6.89, 22.65], [-18.08, 1.26, 22.76], [-15.86, -3.32, 22.69], [-16.98, -5.44, 22.88], [-19.99, -2.99, 23.62], [-21.13, -4.9, 23.77], [-21.9, -1.18, 23.79], [-17.8, -1.08, 24.13], [-21.96, 0.44, 24.09], [-17.96, -4.03, 24.31], [-20.49, 1.02, 24.57], [-15.66, -5.02, 24.75], [-20.13, -7.48, 25.15], [-22.02, -5.09, 25.25], [-16.14, -2.74, 25.02], [-22.45, -3.45, 25.53], [-18.48, -4.66, 26.28], [-19.82, -3.69, 26.18], [-17.2, -3.65, 26.83], [-2.36, 1.02, 43.9], [-4.3, 2.61, 42.23], [-4.7, 0.14, 40.28], [-2.37, 1.06, 38.38], [-4.3, 2.65, 36.71], [-4.7, 0.14, 34.19], [-2.37, 1.06, 32.69], [-4.34, 2.6, 30.39], [-4.78, 0.16, 28.78], [-22.18, 0.34, 43.9], [-21.07, -6.23, 42.23], [-3.47, 7.61, 40.28], [-22.19, 0.38, 38.38], [-21.08, -6.19, 36.71], [-3.48, 7.62, 34.19], [-22.19, 0.38, 32.68], [-21.25, -6.26, 30.35], [-3.56, 7.64, 28.71], [-3.88, 5.1, 43.9], [-5.81, 6.69, 42.23], [-6.22, 4.21, 40.28], [-3.89, 5.14, 38.38], [-5.82, 6.73, 36.71], [-6.22, 4.22, 34.19], [-3.89, 5.14, 32.68], [-5.87, 6.75, 30.3], [-6.33, 4.19, 28.99], [-20.66, -3.74, 43.9], [-22.59, -2.15, 42.23], [-1.95, 3.53, 40.28], [-20.67, -3.7, 38.38], [-22.6, -2.11, 36.71], [-1.96, 3.54, 34.19], [-20.67, -3.7, 32.68], [-22.65, -2.1, 30.22], [-2.06, 3.53, 28.8], [-16.39, -4.42, 43.9], [-18.33, -2.83, 42.23], [-18.73, -5.3, 40.28], [-16.4, -4.38, 38.38], [-18.33, -2.79, 36.71], [-18.74, -5.29, 34.19], [-16.4, -4.38, 32.67], [-18.36, -2.67, 30.25], [-18.83, -5.27, 29.05], [-15.16, 3.06, 43.9], [-14.06, -3.51, 42.23], [-17.51, 2.17, 40.28], [-15.17, 3.1, 38.38], [-14.06, -3.47, 36.71], [-17.51, 2.18, 34.19], [-15.17, 3.1, 32.67], [-14.1, -3.43, 30.23], [-17.54, 2.23, 28.74], [-17.91, -0.34, 43.9], [-19.85, 1.25, 42.23], [-20.25, -1.22, 40.28], [-17.92, -0.3, 38.38], [-19.85, 1.29, 36.71], [-20.25, -1.22, 34.19], [-17.92, -0.29, 32.68], [-19.82, 1.23, 30.28], [-20.31, -1.19, 28.66], [-13.64, -1.02, 43.9], [-15.58, 0.57, 42.23], [-15.99, -1.9, 40.28], [-13.65, -0.98, 38.38], [-15.58, 0.61, 36.71], [-15.99, -1.9, 34.19], [-13.65, -0.97, 32.68], [-15.63, 0.66, 30.32], [-16.0, -1.78, 28.74], [-9.38, -1.7, 43.9], [-11.31, -0.11, 42.23], [-11.72, -2.58, 40.28], [-9.38, -1.66, 38.38], [-11.31, -0.07, 36.71], [-11.72, -2.58, 34.19], [-9.38, -1.66, 32.68], [-11.36, -0.09, 30.39], [-11.77, -2.49, 28.71], [-8.15, 5.78, 43.9], [-7.04, -0.79, 42.23], [-10.49, 4.89, 40.28], [-8.15, 5.82, 38.38], [-7.05, -0.75, 36.71], [-10.49, 4.9, 34.19], [-8.16, 5.82, 32.69], [-7.09, -0.75, 30.33], [-10.5, 4.9, 28.84], [-10.89, 2.38, 43.9], [-12.83, 3.97, 42.23], [-13.24, 1.49, 40.28], [-10.9, 2.42, 38.38], [-12.83, 4.01, 36.71], [-13.24, 1.5, 34.19], [-10.91, 2.41, 32.68], [-12.91, 4.04, 30.26], [-13.26, 1.48, 28.85], [-6.63, 1.7, 43.9], [-8.56, 3.29, 42.23], [-8.97, 0.81, 40.28], [-6.64, 1.74, 38.38], [-8.56, 3.33, 36.71], [-8.97, 0.82, 34.19], [-6.64, 1.73, 32.69], [-8.67, 3.27, 30.43], [-9.06, 0.83, 28.84]], "largest_force_eV_per_A": 0.216}, "notes_on_the_results": {"warnings": ["Bi₂Se₃O₁₀'s bare levels, and so the dipole, are those of its partly filled plane, and may be far from a real surface's. So may the line-up, where the crystals hardly bond.", "Sb₂Te has few states at its Fermi level, which its faces, strain or doping can therefore move, and it's calculated without spin–orbit coupling. On this k-mesh its slab shows a gap of 0.28 eV, within which that level is unsure, and the standard errors allow half of it.", "The comparison with measurements had no search of the whole zone, and took every spin–orbit shift from r²SCAN, so it doesn't test how the edges of Bi₂Se₃O₁₀ are found here."]}, "run_times": ["structure search with the learned potential PET-MAD and D3 (378 atoms): 2,143 s on 16 vCPUs (AMD EPYC).", "r²SCAN+rVV10 potentials and edges of a bulk crystal in our DFT code (30 atoms): 12 s on 16 vCPUs (AMD EPYC).", "HSE06 band edges of a bulk crystal in our DFT code (30 atoms): 10 s on 60 vCPUs (AMD EPYC).", "r²SCAN+rVV10 relaxation of a slab in our DFT code, 4 runs (378 atoms): 1,652 to 3,987 s each on 60 vCPUs (AMD EPYC, Intel Xeon).", "r²SCAN+rVV10 single point of a slab in our DFT code, 3 runs (270 to 378 atoms): 227 to 1,078 s each on 60 vCPUs (AMD EPYC).", "r²SCAN+rVV10 relaxation of a slab in our DFT code, 3 runs (108 to 270 atoms): 268 to 1,022 s each on 16 vCPUs (Intel Xeon).", "r²SCAN+rVV10 single point of a slab in our DFT code, 2 runs (108 atoms): 485 to 592 s each on 16 vCPUs (Intel Xeon).", "HSE06 band edges of Bi₂Se₃O₁₀, at listed points and over the zone, in our DFT code (30 atoms): 31 s on 16 vCPUs (Intel Xeon).", "HSE06 band edges of Bi₂Se₃O₁₀ over the zone, without and with spin–orbit coupling, each started from r²SCAN, in our DFT code (30 atoms): 659 s on 16 vCPUs (Intel Xeon)."]}